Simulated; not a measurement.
{"material": "amorphous Si₉₅Ta₅ oxynitride with 25% N", "family": "silicate, aluminate and oxynitride glasses", "design": {"Al": 0, "Mg": 0, "Sr": 0, "La": 0, "Y": 0, "Sc": 0, "Ta": 5, "Ti": 0, "nitrogen": 25}, "nominal_atomic_percent": {"Si": 33.93, "Ta": 1.79, "O": 48.21, "N": 16.07}, "method": "One small cell of this glass, which a learned potential quenched from the melt. r²SCAN in the DFT code relaxed the atoms without spin, in a cell whose volume the potential had set, and HSE06 was run on the result. A gap lies between a cell's highest filled and lowest empty levels at Γ, so tail and defect states count. The formation energy is from the elements' crystals and O₂ and N₂ molecules, with no correction. The quench is many orders of magnitude faster than any real melt's, and the glass has no hydrogen or pores, so a deposited film may be denser or lighter. This composition may crystallise, unmix or lose nitrogen when it is really melted.", "check_against_measurements": "None of these values has been checked against measurements.", "atoms_in_the_cell": {"N": 13, "O": 39, "Si": 28, "Ta": 1}, "shows_crystalline_order": false, "formation_energy_ev_per_atom": -2.343, "r2scan_gap_ev": 2.813, "hse06_gap_ev": 3.797, "relaxation": {"converged": true, "steps": 25, "energy_change_ev": -0.268, "largest_force_left_ev_per_angstrom": 0.028}, "structure_from_the_learned_potential": {"cubic_cell_side_angstrom": 10.338, "positions_angstrom": {"N": [[10.033, 1.493, 4.345], [5.241, 3.804, 6.929], [6.78, 5.979, 0.028], [5.649, 6.487, 6.571], [8.019, 9.514, 2.777], [8.263, 7.702, 8.344], [3.219, 3.358, 0.567], [9.682, 6.23, 4.308], [4.365, 5.061, 9.18], [5.82, 7.981, 1.726], [5.914, 1.927, 5.084], [9.656, 5.936, 9.374], [4.072, 8.127, 5.615]], "O": [[3.429, 7.408, 8.164], [1.333, 1.406, 9.969], [0.163, 4.007, 5.746], [5.968, 3.349, 0.15], [1.779, 7.373, 4.771], [1.901, 5.774, 0.021], [7.952, 4.977, 6.019], [8.43, 10.271, 7.98], [0.358, 8.16, 2.752], [0.637, 3.689, 10.051], [3.467, 8.178, 2.911], [2.638, 3.216, 8.254], [10.132, 5.397, 1.653], [6.667, 9.032, 6.495], [7.621, 5.865, 2.581], [9.07, 3.787, 3.378], [1.002, 8.097, 8.779], [3.201, 9.845, 8.78], [5.526, 10.284, 3.287], [9.927, 10.075, 0.303], [10.182, 6.477, 6.822], [4.669, 1.147, 7.503], [10.222, 9.092, 5.155], [3.124, 5.401, 6.715], [9.898, 1.909, 1.699], [4.656, 1.107, 10.225], [3.21, 8.155, 0.326], [8.931, 1.912, 9.59], [2.167, 9.945, 4.36], [6.449, 7.909, 4.223], [4.085, 5.963, 1.425], [8.414, 7.612, 0.877], [5.984, 9.55, 8.896], [6.944, 2.091, 7.777], [7.524, 1.79, 2.917], [5.041, 2.243, 2.346], [9.339, 2.27, 7.055], [7.102, 4.941, 8.359], [1.164, 1.201, 6.193]], "Si": [[0.255, 7.686, 4.331], [7.985, 6.244, 9.207], [10.124, 1.357, 0.197], [3.361, 5.079, 0.27], [10.032, 7.224, 8.271], [5.804, 7.965, 5.669], [2.931, 8.476, 4.398], [2.02, 2.856, 9.748], [4.713, 2.462, 0.796], [9.071, 2.181, 3.082], [7.046, 6.844, 1.418], [6.486, 5.015, 6.754], [0.364, 5.215, 0.148], [0.022, 2.371, 5.837], [5.701, 2.132, 6.673], [5.952, 4.715, 9.653], [9.126, 5.33, 2.939], [8.399, 1.54, 8.108], [4.136, 7.613, 1.563], [4.66, 0.23, 8.838], [3.78, 4.28, 7.725], [6.0, 1.521, 3.51], [0.735, 0.175, 4.955], [6.438, 9.003, 3.005], [9.56, 5.357, 5.791], [7.308, 9.11, 7.984], [3.921, 6.83, 6.764], [2.625, 8.38, 9.14]], "Ta": [[9.36, 8.971, 1.707]]}}, "structure_relaxed_by_dft": {"cubic_cell_side_angstrom": 10.338, "positions_angstrom": {"N": [[10.042, 1.502, 4.3], [5.191, 3.764, 6.871], [6.772, 5.966, 0.001], [5.662, 6.448, 6.571], [8.048, 9.37, 2.663], [8.363, 7.818, 8.41], [3.23, 3.348, 0.584], [9.667, 6.225, 4.315], [4.388, 5.029, 9.177], [5.764, 7.973, 1.749], [6.046, 1.881, 5.089], [9.753, 6.072, 9.473], [4.077, 8.097, 5.636]], "O": [[3.534, 7.408, 8.213], [1.328, 1.419, 9.96], [0.164, 4.002, 5.724], [5.982, 3.392, 0.214], [1.745, 7.385, 4.799], [1.954, 5.768, 0.09], [7.936, 4.986, 5.999], [8.485, 10.319, 7.875], [0.344, 8.12, 2.727], [0.641, 3.715, 10.035], [3.421, 8.17, 2.953], [2.63, 3.208, 8.262], [10.099, 5.387, 1.667], [6.71, 8.983, 6.487], [7.6, 5.87, 2.603], [8.991, 3.778, 3.392], [1.069, 8.129, 8.712], [3.251, 9.854, 8.811], [5.559, 10.29, 3.261], [9.893, 10.132, 0.342], [10.184, 6.448, 6.838], [4.608, 1.106, 7.428], [10.164, 9.104, 5.098], [3.095, 5.403, 6.759], [9.897, 2.011, 1.646], [4.706, 1.142, 10.193], [3.152, 8.16, 0.363], [8.967, 1.945, 9.502], [2.155, 9.955, 4.432], [6.448, 7.913, 4.223], [4.122, 5.96, 1.441], [8.268, 7.543, 0.761], [6.047, 9.601, 8.876], [6.834, 1.994, 7.854], [7.552, 1.708, 2.843], [5.05, 2.247, 2.368], [9.147, 2.359, 6.917], [7.082, 4.757, 8.325], [1.021, 1.179, 6.254]], "Si": [[0.232, 7.69, 4.318], [8.154, 6.638, 9.615], [10.109, 1.405, 0.167], [3.418, 5.057, 0.279], [10.083, 7.246, 8.251], [5.813, 7.918, 5.682], [2.907, 8.481, 4.456], [2.029, 2.863, 9.76], [4.75, 2.465, 0.806], [9.072, 2.18, 3.041], [6.889, 6.754, 1.466], [6.486, 4.963, 6.798], [0.42, 5.229, 0.193], [10.285, 2.372, 5.803], [5.676, 2.1, 6.646], [6.015, 4.672, 9.571], [9.104, 5.312, 2.961], [8.352, 1.581, 8.051], [4.071, 7.612, 1.598], [4.703, 0.264, 8.807], [3.785, 4.259, 7.724], [6.044, 1.53, 3.509], [0.7, 0.183, 4.964], [6.435, 8.995, 3.008], [9.537, 5.336, 5.797], [7.355, 9.173, 7.948], [3.948, 6.792, 6.788], [2.685, 8.389, 9.138]], "Ta": [[9.375, 8.867, 1.605]]}}, "run_times": ["a learned potential's quench at 7 K/ps in LAMMPS, 4 melts to a run, 4 runs (401 to 403 atoms): 3,527 to 4,982 s each on 4 vCPUs (AMD EPYC, Intel Xeon).", "a learned potential's quench of 6 small cells in LAMMPS (81 atoms): 281 s on 4 vCPUs (AMD EPYC).", "r²SCAN relaxation, 6 runs (76 to 84 atoms): 16 to 146 s each on 16 vCPUs (AMD EPYC, Intel Xeon).", "r²SCAN single point, 6 runs (76 to 84 atoms): 5 to 16 s each on 16 vCPUs (AMD EPYC, Intel Xeon).", "HSE06 single point, 6 runs (76 to 84 atoms): 12 to 53 s each on 16 vCPUs (AMD EPYC, Intel Xeon)."]}